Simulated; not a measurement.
{"formula": "Cu3TiTe3Se", "space_group": "R3m", "property": "orbital make-up of the electronic states", "method": {"name": "r²SCAN+rVV10, with Löwdin's projections of the states", "program": "our DFT code", "known_error": "In our tests on 61 crystals, our DFT code and VASP agreed within 0.05 eV on a centre and 1 point on a share nine times in ten, but another choice of orbitals often changes a share by 10 to 60% of itself, and typically moves a centre by 0.1 eV, or by 0.3 for an early metal's d and 0.7 for a metal's p."}, "notes": ["Our DFT code projects the states on free atoms' orbitals, made orthogonal by Löwdin's method, and our own script averages over energy, so counts and shares are approximate.", "A shell's centre is the mean energy of the middle 80% of its filled states, over all its element's atoms, and its marks are the means around their 10% and 90% points. Its count includes its share of the bonds, so a formally empty shell has one too.", "Energies are from the Fermi level, and states are counted down to −12 eV, or −17 for Ti 3d, Te 5s, Te 5p and Se 4p. A shell may have gaps between its marks, so its centre is a mean and needn't be a level. Weight in a distant band can pull a mark far out, and the centre too.", "Densities of states are of both spins, and are converged to about 5%, except beside narrow peaks and in dips. Those at the Fermi level are averaged over about 0.1 eV, so beside a steep edge they take in its tail.", "The rest of the states lies in shells that aren't named, such as most elements' outer s, or in no orbital, as between the atoms. Most metals' empty p shells aren't projected on, so their neighbours' counts and shares take in part of that weight.", "These states are calculated without spin–orbit coupling, which would split Se 4p and Te 5p."], "structure": {"cell": {"a": 8.229, "c": 9.925}, "sites": [["Cu", "9b", 0.1629, 0.8371, 0], ["Ti", "3a", 0, 0, 0.1747], ["Te", "9b", 0.1756, 0.8244, 0.2596], ["Se", "3a", 0, 0, 0.9308]], "relaxed_in": "r²SCAN+rVV10", "starting_structure": "a guess, made by putting other elements into another crystal's structure, and relaxing or resizing it with learned potentials"}, "values": {"filled_shells": {"Cu 3d": {"electrons_per_atom": 9.7, "centre_eV": -2.47, "lower_mark_eV": -3.6, "upper_mark_eV": -1.2}, "Ti 3d": {"electrons_per_atom": 2.9, "centre_eV": -1.83, "lower_mark_eV": -5.5, "upper_mark_eV": -0.3}, "Te 5s": {"electrons_per_atom": 1.8, "centre_eV": -11.1, "lower_mark_eV": -11.6, "upper_mark_eV": -6.9}, "Te 5p": {"electrons_per_atom": 4.5, "centre_eV": -2.62, "lower_mark_eV": -4.6, "upper_mark_eV": -0.5}, "Se 4p": {"electrons_per_atom": 4.7, "centre_eV": -3.14, "lower_mark_eV": -4.8, "upper_mark_eV": -0.8}}, "states_at_the_fermi_level_per_eV_per_atom": 0.94, "mean_states_per_eV_per_atom_in_ranges_from_the_fermi_level": {"−1.5 to 0 eV": 0.98, "−0.3 to 0 eV": 0.9, "0 to 0.3 eV": 0.42, "0 to 1.5 eV": 0.084}, "shares_at_the_fermi_level_percent": {"Te 5p": 47, "Cu 3d": 26, "Ti 3d": 16, "Se 4p": 7, "the rest": 4}, "states_at_the_fermi_level_per_eV_per_atom_of_its_element": {"Cu 3d": 0.65, "Ti 3d": 1.18, "Te 5s": 0.005, "Te 5p": 1.17, "Se 4p": 0.55}}, "ground_state": {"method": "r²SCAN+rVV10", "program": "our DFT code", "energy_above_hull_meV_per_atom": 27, "magnetic_order": "none"}, "notes_on_the_results": {"notes": ["Within 1.5 eV of the Fermi level the density of states, per eV and atom and averaged over about 0.1 eV, is highest (1.76) at −1.40 eV. It stays above half of that from −1.98 to −0.93 eV, which reaches beyond those 1.5 eV. Unaveraged, it is under 0.002, as in a gap or a very light band, from about +0.28 to +1.53 eV."]}, "run_times": {"this_property": ["Our DFT code, r²SCAN+rVV10 single point with density of states (8 atoms, 6×6×6 k-mesh, 12×12×12 k-mesh for the density of states): 32 s on 16 vCPUs (AMD EPYC)."]}}